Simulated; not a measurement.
{"formula": "TiPtAl", "space_group": "P-62c", "property": "orbital make-up of the electronic states", "method": {"name": "r²SCAN, with Löwdin's projections of the states", "program": "our DFT code", "known_error": "In our tests on 61 crystals, our DFT code and VASP agreed within 0.05 eV on a centre and 1 point on a share nine times in ten, but another choice of orbitals often changes a share by 10 to 60% of itself, and typically moves a centre by 0.1 eV, or by 0.3 for an early metal's d and 0.7 for a metal's p."}, "notes": ["Our DFT code projects the states on free atoms' orbitals, made orthogonal by Löwdin's method, and our own script averages over energy, so counts and shares are approximate.", "A shell's centre is the mean energy of the middle 80% of its filled states, over all its element's atoms, and its marks are the means around their 10% and 90% points. Its count includes its share of the bonds, so a formally empty shell has one too.", "Energies are from the Fermi level, and states are counted down to −12 eV, or −17 for Ti 3d and Al 3p. A shell may have gaps between its marks, so its centre is a mean and needn't be a level. Weight in a distant band can pull a mark far out, and the centre too.", "Densities of states are of both spins, and are converged to about 5%, except beside narrow peaks and in dips. Those at the Fermi level are averaged over about 0.1 eV, so beside a steep edge they take in its tail.", "The rest of the states lies in shells that aren't named, such as most elements' outer s, or in no orbital, as between the atoms. Most metals' empty p shells aren't projected on, so their neighbours' counts and shares take in part of that weight.", "These states are calculated without spin–orbit coupling, which would split Pt 5d."], "structure": {"cell": {"a": 6.954, "c": 6.81}, "sites": [["Ti", "6h", 0.0254, 0.4125, 0.25], ["Pt", "2b", 0, 0, 0.25], ["Pt", "4f", "1/3", "2/3", 0.5346], ["Al", "6g", 0.7314, 0, 0]], "relaxed_in": "r²SCAN", "starting_structure": "a guess, made by putting other elements into another crystal's structure, and relaxing or resizing it with learned potentials"}, "values": {"filled_shells": {"Ti 3d": {"electrons_per_atom": 2.8, "centre_eV": -2.03, "lower_mark_eV": -5.3, "upper_mark_eV": -0.3}, "Pt 5d": {"electrons_per_atom": 8.9, "centre_eV": -4.35, "lower_mark_eV": -5.7, "upper_mark_eV": -2.6}, "Al 3p": {"electrons_per_atom": 2.4, "centre_eV": -3.42, "lower_mark_eV": -7.0, "upper_mark_eV": -0.5}}, "states_at_the_fermi_level_per_eV_per_atom": 0.43, "mean_states_per_eV_per_atom_in_ranges_from_the_fermi_level": {"−1.5 to 0 eV": 0.65, "−0.3 to 0 eV": 0.61, "0 to 0.3 eV": 0.3, "0 to 1.5 eV": 0.91}, "shares_at_the_fermi_level_percent": {"Ti 3d": 64, "Al 3p": 13, "Pt 5d": 11, "the rest": 12}, "states_at_the_fermi_level_per_eV_per_atom_of_its_element": {"Ti 3d": 0.83, "Pt 5d": 0.14, "Al 3p": 0.17}}, "ground_state": {"method": "r²SCAN", "program": "our DFT code", "energy_above_hull_meV_per_atom": 0, "magnetic_order": "none"}, "notes_on_the_results": {"notes": ["Within 1.5 eV of the Fermi level the density of states, per eV and atom and averaged over about 0.1 eV, is highest (1.58) at +1.10 eV. It stays above half of that from +0.53 to +1.48 eV. Within 1.5 eV of the Fermi level it is lowest (0.22) at +0.25 eV."]}, "run_times": {"this_property": ["Our DFT code, r²SCAN single point with density of states (18 atoms, 180 k-points, 1,210-point k-mesh for the density of states): 73 s on 16 vCPUs (Intel Xeon)."]}}